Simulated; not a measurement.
{"property": "how strain changes a point defect's energies", "host": "In0.5Ga0.5As ordered in (001) planes", "formula": "InGaAs2", "defect": "a vacancy of In paired with an interstitial H", "symbol": "v_In–H_i", "method": "Plane-wave PAW DFT, in a supercell of 256 sites with one k-point away from Γ, Gaussian smearing of 0.01 eV and no symmetry, at 0 K and without vibrations, dispersion or spin–orbit coupling. Each charge starts from its own lowest site, structure and spin, which a search of many sites, rebonded shapes and random moves had found in r²SCAN and HSE06, without strain and with an older build. Other low shapes or spins were tried again here, and any that came lower was taken. HSE06 relaxed the atoms to 0.005 eV/Å without strain, and to 0.01 at each strain of the series. DD-r²SCAN and r²SCAN each moved the atoms again, without strain. Each method has its own lattice and elastic constants, and its cutoff's middle is 510 eV in HSE06, 570 eV in DD-r²SCAN and 570 eV in r²SCAN. DD-r²SCAN is a dielectric-dependent global hybrid on r²SCAN, whose 8.0% of exact exchange is the inverse of r²SCAN's optical permittivity. Each relaxed cell was searched for lower electronic states, with an open shell's net spin held. A strained one starts from the unstrained structure and magnetic order, so another form may come lower under strain. Dipoles come from the stress less the perfect supercell's, averaged over the defect's own symmetry. Charged formation energies have Kumagai and Oba's correction, with r²SCAN's static permittivity and its slope in the strain. Their dipoles take the band edge's own slope, in place of the program's estimated offset.", "known_error": "Against measurements, and as a share of their mean size, HSE06 missed the volumes of 12 dopants in Si, Ge, GaAs and diamond by 20% on average, the pressure shifts of 16 levels in Si, Ge, GaAs and InP by 19%, and the traceless dipoles of 6 defects in Si and diamond by 26%, with every clear sign right. Most of those levels' shifts are largely the band's own. No other host was checked, and so no oxide or nitride.", "definitions": "Strain and stress are positive in tension. The conventional cell's a lies along x and its b in the plane of x and y, and tensors are listed as xx, yy, zz, yz, xz and xy. The elastic dipole is minus the formation energy's slope in the strain, with the atoms' chemical potentials fixed. The relaxation volume is that energy's slope in the pressure, where 1 Å³ is 6.24 meV/GPa. It's the crystal's change of volume at a fixed number of sites. An atom's listed neighbours are only its nearest, and may leave out bonds that are over about a tenth longer. So these volumes and the series leave out the new site that a vacancy's atom may take elsewhere, which its formation volume and enthalpy would include. This ordered cell's [1 0 0] is zinc blende's [1 1 0]. A charged defect's values depend on where its electrons go, and have the Fermi level tied to the valence band's top unless they name the conduction band. Where a strain splits either edge, dipoles and slopes take its mean, while the series takes the highest valence state and the lowest conduction one. Under biaxial strain the crystal is a film on the named plane with a free face, and under uniaxial stress a bar along the named direction with free sides, both by linear elasticity. Slopes are for the printed orientation under each equivalent plane or direction. The series takes at each sign the one that lowers the energy most, as if the defect could turn. Each charge is oriented and turned by itself, so the difference of two charges' printed slopes needn't be a level's. The values hold only for the printed form and its copies under the host's symmetry. Any form on an unlike site or along an unlike bond wasn't strained, though it can lie close in energy and have slopes of the other sign.", "notes": ["At a biaxial strain of +1% in HSE06, the charge 0 may have changed its form, as an atom moved 0.57 Å, its spin moved and its energy is 76 meV lower than the stresses account for.", "At a biaxial strain of +1% in HSE06, the search took the charge 0 to another electronic state, 0.01 eV lower.", "At a biaxial strain of +2% in HSE06, the charge 0 may have changed its form, as an atom moved 0.62 Å and its spin moved."], "host_crystal": {"space_group": "P-4m2", "a_b_c_Å": {"HSE06": [4.16, 4.16, 5.926], "DD-r²SCAN": [4.145, 4.145, 5.91], "r²SCAN": [4.153, 4.153, 5.922]}, "volume_per_atom_Å3": {"HSE06": 25.64, "DD-r²SCAN": 25.38, "r²SCAN": 25.54}, "bulk_modulus_GPa": {"HSE06": 64, "DD-r²SCAN": 66, "r²SCAN": 64}, "elastic_constants_in_HSE06_GPa": {"C11": 119, "C12": 24, "C13": 47, "C33": 100, "C44": 47, "C66": 25}, "band_gap_eV": {"HSE06": 0.61, "DD-r²SCAN": 0.67, "r²SCAN": 0.3}, "gap_under_pressure_meV_per_GPa": {"HSE06": 103.5, "DD-r²SCAN": 99.6, "r²SCAN": 96.0}, "dipole_to_add_per_unit_charge_for_the_conduction_band_in_HSE06_eV": [5.8, 5.8, 8.3, 0.0, 0.0, 0.0]}, "states": [{"charge": 0, "net_spin_μB": 0, "structure_in_HSE06": {"point_group_within_0.04_Å": "m", "in_words": "One H lies between the sites, with 1 As at 1.51 Å. A site of In, which in the perfect crystal has 4 neighbours at a mean 2.62 Å, is empty, with 3 As at 2.19 to 2.30 Å and 1 As at 2.77 Å from its middle. The host's other largest moves are As by 0.58 Å, As by 0.58 Å, In by 0.35 Å and In by 0.35 Å.", "nearest_atoms_Å": ["H 0.00 -0.42 0.50", "As 0.00 -1.75 1.23", "As 1.50 0.43 -2.09", "As -1.50 0.43 -2.09", "As 0.00 2.20 0.97", "In 3.81 0.44 -0.47", "In -3.81 0.44 -0.46"]}, "Bader_charges_and_volumes_in_HSE06": "H -0.19 e and 7.7 Å³; the perfect host's As -0.83 e and 31.3 Å³; the perfect host's Ga +0.82 e and 17.1 Å³; the perfect host's In +0.84 e and 22.8 Å³", "elastic_dipole_eV": {"HSE06": [-21.1, -3.6, -1.8, 0.1, 0.0, 0.0], "DD-r²SCAN": [-17.9, -3.5, -2.2, 0.2, 0.0, 0.0], "r²SCAN": [-16.6, -3.5, -2.3, 0.2, 0.0, 0.0]}, "relaxation_volume_Å3": {"HSE06": -22.5, "DD-r²SCAN": -19.4, "r²SCAN": -19.1}, "slopes_of_the_formation_energy": {"meV_per_%_of_biaxial_strain": {"(0 0 1)": {"HSE06": 230, "DD-r²SCAN": 193, "r²SCAN": 180}}, "meV_per_%_of_strain_under_uniaxial_stress": {"[1 0 0]": {"HSE06": 202, "DD-r²SCAN": 168, "r²SCAN": 155}, "[0 1 0]": {"HSE06": 23, "DD-r²SCAN": 22, "r²SCAN": 22}}}}, {"charge": -1, "net_spin_μB": 1, "structure_in_HSE06": {"point_group_within_0.04_Å": "m", "in_words": "One H lies between the sites, with 1 As at 1.51 Å. A site of In, which in the perfect crystal has 4 neighbours at a mean 2.62 Å, is empty, with 3 As at 2.28 to 2.32 Å and 1 As at 2.74 Å from its middle. The host's other largest moves are As by 0.35 Å, As by 0.35 Å and As by 0.35 Å. The largest moments, in μB, are 0.27 on As and 0.26 on As.", "nearest_atoms_Å": ["H 0.00 -0.43 0.46", "As 0.00 -1.73 1.23", "As 0.00 2.19 0.98", "As 1.73 0.43 -1.99", "As -1.74 0.43 -2.00"]}, "Bader_charges_and_volumes_in_HSE06": "H -0.18 e and 7.7 Å³", "elastic_dipole_eV": {"HSE06": [-13.1, -6.9, -1.6, 0.2, 0.0, 0.0], "DD-r²SCAN": [-13.2, -7.1, -1.9, 0.3, 0.0, 0.0], "r²SCAN": [-12.9, -7.1, -2.1, 0.3, 0.0, 0.0]}, "relaxation_volume_Å3": {"HSE06": -18.3, "DD-r²SCAN": -18.2, "r²SCAN": -18.8}, "relaxation_volume_with_the_Fermi_level_at_the_conduction_band_Å3": {"HSE06": -34.9, "DD-r²SCAN": -34.2, "r²SCAN": -34.2}, "slopes_of_the_formation_energy": {"meV_per_%_of_biaxial_strain": {"(0 0 1)": {"HSE06": 184, "DD-r²SCAN": 185, "r²SCAN": 180}}, "meV_per_%_of_strain_under_uniaxial_stress": {"[1 0 0]": {"HSE06": 122, "DD-r²SCAN": 122, "r²SCAN": 118}, "[0 1 0]": {"HSE06": 58, "DD-r²SCAN": 60, "r²SCAN": 59}}}}, {"charge": -2, "net_spin_μB": 0, "structure_in_HSE06": {"point_group_within_0.04_Å": "m", "in_words": "One H lies between the sites, with 1 As at 1.51 Å. A site of In, which in the perfect crystal has 4 neighbours at a mean 2.62 Å, is empty, with 3 As at 2.26 to 2.27 Å and 1 As at 2.73 Å from its middle. The host's other largest moves are As by 0.37 Å, As by 0.37 Å and As by 0.36 Å.", "nearest_atoms_Å": ["H 0.43 0.00 -0.44", "As 1.72 0.00 -1.24", "As -0.43 1.75 1.86", "As -0.43 -1.75 1.86", "As -2.19 0.00 -0.99"]}, "Bader_charges_and_volumes_in_HSE06": "H -0.17 e and 7.3 Å³", "elastic_dipole_eV": {"HSE06": [-10.4, -8.8, -1.9, 0.0, 0.4, 0.0], "DD-r²SCAN": [-10.7, -8.7, -2.1, 0.0, 0.5, 0.0], "r²SCAN": [-10.7, -8.8, -2.3, 0.0, 0.5, 0.0]}, "relaxation_volume_Å3": {"HSE06": -17.9, "DD-r²SCAN": -17.6, "r²SCAN": -18.5}, "relaxation_volume_with_the_Fermi_level_at_the_conduction_band_Å3": {"HSE06": -51.1, "DD-r²SCAN": -49.6, "r²SCAN": -49.3}, "slopes_of_the_formation_energy": {"meV_per_%_of_biaxial_strain": {"(0 0 1)": {"HSE06": 174, "DD-r²SCAN": 174, "r²SCAN": 172}}, "meV_per_%_of_strain_under_uniaxial_stress": {"[1 0 0]": {"HSE06": 94, "DD-r²SCAN": 95, "r²SCAN": 94}, "[0 1 0]": {"HSE06": 77, "DD-r²SCAN": 76, "r²SCAN": 75}}}}], "levels": [{"transition": "(0/-1)", "notes": ["In r²SCAN it lies outside the gap."], "above_the_valence_band_eV": {"HSE06": 0.06, "DD-r²SCAN": 0.05, "r²SCAN": -0.03}, "growth_of_its_distance_from_the_valence_band_meV_per_GPa": {"HSE06": 26, "DD-r²SCAN": 7, "r²SCAN": 2}, "growth_of_its_distance_from_the_conduction_band_meV_per_GPa": {"HSE06": 77, "DD-r²SCAN": 92, "r²SCAN": 94}}, {"transition": "(-1/-2)", "notes": ["In r²SCAN it lies outside the gap."], "above_the_valence_band_eV": {"HSE06": 0.44, "DD-r²SCAN": 0.45, "r²SCAN": 0.3}, "growth_of_its_distance_from_the_valence_band_meV_per_GPa": {"HSE06": 2, "DD-r²SCAN": 4, "r²SCAN": 2}, "growth_of_its_distance_from_the_conduction_band_meV_per_GPa": {"HSE06": 101, "DD-r²SCAN": 96, "r²SCAN": 94}}], "agreement_of_the_methods": "Each of the defect's volumes and slopes has 3 methods. Of the 17 that aren't close to zero, they agree on every sign, and their range is a median 4% of the largest size. They agree on the order of the charges' volumes.", "series_in_HSE06": {"hydrostatic_pressure": {"volume_change_%": [-1.5, 0.0, 1.5], "pressure_GPa": [1.0, 0.0, -0.92], "band_gap_eV": [0.708, 0.608, 0.509], "charge_0": {"change_in_formation_energy_meV": [-145, 0, 122], "mean_distance_from_H_to_its_1_nearest_As_Å": [1.512, 1.512, 1.513], "mean_distance_from_an_empty_site_of_In_to_its_neighbours_Å": [2.327, 2.363, 2.422]}, "charge_-1": {"change_in_formation_energy_meV": [-120, 0, 100], "mean_distance_from_H_to_its_1_nearest_As_Å": [1.512, 1.512, 1.512], "mean_distance_from_an_empty_site_of_In_to_its_neighbours_Å": [2.375, 2.413, 2.453]}, "charge_-2": {"change_in_formation_energy_meV": [-118, 0, 99], "mean_distance_from_H_to_its_1_nearest_As_Å": [1.512, 1.512, 1.513], "mean_distance_from_an_empty_site_of_In_to_its_neighbours_Å": [2.344, 2.378, 2.41]}, "(0/-1)_above_the_valence_band_eV": [0.081, 0.056, 0.034], "(-1/-2)_above_the_valence_band_eV": [0.441, 0.439, 0.437]}, "biaxial_strain_on_(0 0 1)": {"strain_%": [-2.0, -1.0, 0.0, 1.0, 2.0], "stress_GPa": [-2.12, -1.02, 0.0, 0.96, 1.85], "volume_change_per_unit_strain": 1.05, "band_gap_eV": [0.675, 0.645, 0.608, 0.566, 0.484], "rise_of_the_valence_top_beyond_its_mean_slope_meV": [5, 0, 0, 3, 44], "what_spin–orbit_coupling_would_add_to_that_rise_meV": [0, 0, 0, 0, -11], "charge_0": {"change_in_formation_energy_meV": [-523, -247, 0, 64, 102], "mean_distance_from_H_to_its_1_nearest_As_Å": [1.515, 1.514, 1.512, 1.512, 1.512], "mean_distance_from_an_empty_site_of_In_to_its_neighbours_Å": [2.332, 2.342, 2.363, 2.578, 2.611]}, "charge_-1": {"change_in_formation_energy_meV": [-422, -197, 0, 169, 276], "mean_distance_from_H_to_its_1_nearest_As_Å": [1.514, 1.513, 1.512, 1.512, 1.512], "mean_distance_from_an_empty_site_of_In_to_its_neighbours_Å": [2.373, 2.392, 2.413, 2.438, 2.464]}, "charge_-2": {"change_in_formation_energy_meV": [-389, -183, 0, 162, 231], "mean_distance_from_H_to_its_1_nearest_As_Å": [1.514, 1.513, 1.512, 1.512, 1.512], "mean_distance_from_an_empty_site_of_In_to_its_neighbours_Å": [2.348, 2.363, 2.378, 2.395, 2.414]}, "(0/-1)_above_the_valence_band_eV": [0.156, 0.106, 0.056, 0.162, 0.23], "(-1/-2)_above_the_valence_band_eV": [0.472, 0.453, 0.439, 0.431, 0.394]}, "uniaxial_stress_along_[1 0 0]_unless_another_is_named": {"strain_%": [-1.0, 0.0, 1.0], "stress_GPa": [-0.99, 0.0, 0.95], "volume_change_per_unit_strain": 0.52, "band_gap_eV": [0.587, 0.608, 0.552], "rise_of_the_valence_top_beyond_its_mean_slope_meV": [39, 0, 37], "what_spin–orbit_coupling_would_add_to_that_rise_meV": [-29, 0, -25], "charge_0": {"direction": ["[1 0 0]", null, "[0 1 0]"], "change_in_formation_energy_meV": [-212, 0, 19], "mean_distance_from_H_to_its_1_nearest_As_Å": [1.512, 1.512, 1.511], "mean_distance_from_an_empty_site_of_In_to_its_neighbours_Å": [2.353, 2.363, 2.376]}, "charge_-1": {"direction": ["[1 0 0]", null, "[0 1 0]"], "change_in_formation_energy_meV": [-168, 0, 18], "mean_distance_from_H_to_its_1_nearest_As_Å": [1.512, 1.512, 1.511], "mean_distance_from_an_empty_site_of_In_to_its_neighbours_Å": [2.401, 2.413, 2.424]}, "charge_-2": {"direction": ["[1 0 0]", null, "[0 1 0]"], "change_in_formation_energy_meV": [-175, 0, 1], "mean_distance_from_H_to_its_1_nearest_As_Å": [1.513, 1.512, 1.512], "mean_distance_from_an_empty_site_of_In_to_its_neighbours_Å": [2.371, 2.378, 2.387]}, "(0/-1)_above_the_valence_band_eV": [0.1, 0.056, 0.055], "(-1/-2)_above_the_valence_band_eV": [0.432, 0.439, 0.421]}}, "run_times": ["r²SCAN relaxation and search for lower states of the perfect supercell, in the DFT code (256 atoms): 407 s on 32 vCPUs (AMD EPYC).", "r²SCAN relaxation, in the DFT code, 5 runs (256 atoms): 290 to 657 s each on 32 vCPUs (AMD EPYC).", "HSE06 relaxation and search for lower states of the perfect supercell, in the DFT code (256 atoms): 148 s on one H200.", "HSE06 relaxation and search for lower states, in the DFT code, 4 runs (256 atoms): 165 to 204 s each on one H200.", "HSE06 relaxations and searches for lower states under strain of the perfect supercell, in the DFT code, 4 runs (256 atoms): 276 to 542 s each on one H200.", "HSE06 relaxations and searches for lower states under strain, in the DFT code, 3 runs (256 atoms): 1,187 to 1,711 s each on one H200.", "DD-r²SCAN relaxation and search for lower states of the perfect supercell, in the DFT code (256 atoms): 181 s on one H200.", "DD-r²SCAN relaxation and search for lower states, in the DFT code, 3 runs (256 atoms): 208 to 346 s each on one H200.", "r²SCAN relaxation and search for lower states, in the DFT code, 3 runs (256 atoms): 785 to 1,629 s each on 32 vCPUs (AMD EPYC)."]}